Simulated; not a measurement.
{"property": "structure and energy of a dislocation's core", "host": "AlP", "host_structure": "zinc-blende", "dislocation": "Frank partial of vacancy type", "burgers_vector": "1/3⟨111⟩, 3.16 Å long", "line": "⟨110⟩", "fault_plane": "{111}", "form": "a bonding that a classical potential proposed, split or spread over 7 Å", "series": "The Frank partial of vacancy type by host and by form, and the dislocations of AlP.", "cell": "A periodic cell of 308 atoms, 7.7 Å long along the line, has two straight dislocations of opposite sign, joined by a ribbon of intrinsic stacking fault. Each lies 16 Å from the nearest other, and the cell was strained to cancel its mean stress, except along the line. The two cores are chemically unlike, and can carry opposite charges, which shifts each one's electrostatic potential.", "method": "Plane-wave PAW DFT, at 0 K, with no vibrations or spin–orbit coupling. Every run has a cutoff of 330 eV (the middle of its fade, and below the program's default for many elements) and Gaussian smearing of 0.01 eV. r²SCAN relaxed the structures, at its own lattice. The values in HSE06 and a dielectric-dependent r²SCAN hybrid (13.6% exact exchange, which is 1/ε∞ in r²SCAN) are single points on those. Each supercell's energy follows the DFT code's search for lower electronic states, magnetic ones included. Forces are under 0.005 eV/Å on a 1×1×2 k-mesh that is shifted by a quarter step. The final energies and bands are on Γ-centred meshes, of 1×1×6 in r²SCAN, and 1×1×4 in HSE06 and the dielectric-dependent r²SCAN hybrid.", "search": "Classical potentials, fitted to other crystals of this sort or to this one, relaxed 7346 starts from elasticity, some after heating. DFT relaxed 3 of their low or well-known forms. The learned potential PET-MAD then relaxed 480 random leaps from the lowest, and DFT relaxed 3 of its other forms. Any that then split widely, glided or reacted with its partner is left out, though it may be lower. Only neutral, stoichiometric cells of this period were tried.", "definition": "Energies are for each Å of one dislocation, as the mean of the two. The excess is over the same atoms in the perfect crystal, and depends on this cell. The core's energy is that less the array's anisotropic elastic energy and the fault's, such that a lone dipole of width d along x has 2 E_core + 2 K ln(d/b) + γd. So it depends on the choice of b as the core's radius. The excess volume is the cell's over the crystal's for the same atoms, at the crystal's length along the line. It includes the change that would cancel the relaxation's leftover stress, by linear elasticity. Forms are compared by the core's energy, with r²SCAN's elastic and fault energies in every method.", "known_errors": "This kind of calculation missed its check against measurements. Only 4 of 11 HSE06 level depths were within a factor of 1.5 (median error 61%), and those of partials in CdTe, ZnSe and GaN, which charge each other in these cells, were 680–850% too deep. r²SCAN matched 9 of 11 imaged forms, no better than guessing, missing AlN's edge and GaN's mixed core. Two spacings in CdTe were 1% and 11% too wide. Energies and bond lengths are unchecked. For the lowest forms of 12 partials and Lomer dislocations, a cell with 1.8 times the atoms changed the core's energy by 0.005 eV/Å (2%) on average, and the array's HSE06 gap by 0.05 eV (5%). Split and metallic cores can change several times as much. In 19 random cases, twice as many leaps from another seed found a lower form twice, by up to 0.015 eV/Å (4%), and once missed the first search's, by 0.07 eV/Å (12%). In 58 tests of r²SCAN, PBEsol and RPBE on small cells, these settings gave forces within 0.5% of those at 600 eV with the default cores.", "doubts": ["Some of these results are doubtful; see the notes after them."], "excess_energy_eV_per_ang": {"r²SCAN": 1.174, "HSE06": 1.146, "dielectric-dependent r²SCAN hybrid": 1.204}, "in_r²SCAN": {"core_energy_eV_per_ang": 0.97, "elastic_energy_eV_per_ang": 0.189, "prefactor_K_eV_per_ang": 0.36, "fault_energy_mJ_per_m2": 22, "excess_volume_ang3_per_ang": 1.8, "crystal": {"lattice_ang": {"a": 5.478}, "stiffness_GPa": {"C11": 137, "C12": 67, "C44": 67}}}, "forms": {"energy_over_r²SCAN's_lowest_form_eV_per_ang": {"a bonding that the learned potential proposed": {"r²SCAN": 0.0, "HSE06": 0.0, "dielectric-dependent r²SCAN hybrid": 0.0}, "a bonding that a classical potential proposed, split or spread over 7 Å": {"r²SCAN": 0.004, "HSE06": -0.007, "dielectric-dependent r²SCAN hybrid": -0.002}, "Al core: 5/7 ring, with every atom fourfold; P core: another bonding, which relaxed from the start '5/7 ring, with every atom fourfold' (rings as seen along the line)": {"r²SCAN": 0.062, "HSE06": 0.061, "dielectric-dependent r²SCAN hybrid": 0.063}}, "agreement": "Another form is lower, by over 0.005 eV/Å, in HSE06.", "caution": "Some of these results are doubtful; see the notes after them.", "notes_on_the_results": {"caution": ["The forms' two cores ended from 21 to 25 Å apart along x. The elastic term makes up for that only roughly: one 60° core of Si differed by 0.06 eV/Å (18%) between 17 and 21 Å."]}}, "Kohn_Sham_levels": {"about": "In eV above the perfect crystal's valence edge, as the potential at the atoms farthest from the cores places it, and at the mesh's k-points. Each lowest_empty_level includes any fall that r²SCAN finds on a mesh with 3×3 points across the line, which catches valleys away from Γ. They include the shifts from the array's strain and its fault. Where has_gap is false, bands overlap or are partly filled. bands has up to four filled and four empty ones that reach into the gap (in a magnetic cell each is one spin's), each as its lowest and highest level, its filling, and at its end nearest mid-gap its shares within 2.3 bonds of the Al core and the P core (where an even spread gives 0.11).", "r²SCAN": {"crystal's_gap": 1.92, "highest_filled_level": 0.79, "lowest_empty_level": 1.78, "has_gap": true}, "HSE06": {"crystal's_gap": 2.28, "highest_filled_level": 0.79, "lowest_empty_level": 2.15, "has_gap": true, "bands": [[0.19, 0.34, 1.0, 0.77, 0.03], [0.28, 0.61, 1.0, 0.9, 0.0], [0.35, 0.67, 1.0, 0.0, 0.9], [0.43, 0.79, 1.0, 0.0, 0.91], [2.15, 2.43, 0.0, 0.24, 0.18], [2.19, 2.63, 0.0, 0.7, 0.04]]}, "dielectric-dependent r²SCAN hybrid": {"crystal's_gap": 2.58, "highest_filled_level": 0.82, "lowest_empty_level": 2.44, "has_gap": true}}, "notes_on_the_results": {"doubts": ["A core is split or spread over 7 Å, so its parts lie nearer to the other dislocation than its middle does, and its energy depends on this cell more than a compact one's."]}, "run_times": ["r²SCAN relaxations of a clean dipole's atoms and cell, in the DFT code, 4 runs (308 to 312 atoms): 488 to 756 s each on 16 vCPUs (AMD EPYC).", "r²SCAN band edges of a clean dipole, in the DFT code, 2 runs (308 atoms): 46 to 77 s each on 16 vCPUs (AMD EPYC).", "r²SCAN band edges of a clean dipole, in the DFT code (308 atoms): 21 s on one H200.", "r²SCAN single point of a clean dipole, with a search for lower electronic states, in the DFT code (308 atoms): 292 s on 16 vCPUs (AMD EPYC).", "HSE06 single point of a clean dipole, with a search for lower electronic states, in the DFT code (308 atoms): 28 s on one H200.", "dielectric-dependent r²SCAN hybrid single point of a clean dipole, with a search for lower electronic states, in the DFT code (308 atoms): 50 s on one H100.", "r²SCAN relaxations of the stacking fault alone, in the DFT code (12 atoms): 34 s on 8 vCPUs (AMD EPYC).", "a search for other forms of the cores, with the learned potential PET-MAD, 3 runs (308 to 312 atoms): 435 to 754 s each on 16 vCPUs (AMD EPYC, Intel Xeon).", "r²SCAN single point of the perfect supercell, with a search for lower electronic states, in the DFT code (336 atoms): 193 s on 16 vCPUs (AMD EPYC).", "HSE06 single point of the perfect supercell, with a search for lower electronic states, in the DFT code (336 atoms): 27 s on one H200.", "dielectric-dependent r²SCAN hybrid single point of the perfect supercell, with a search for lower electronic states, in the DFT code (336 atoms): 46 s on one H200."]}